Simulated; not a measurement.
{"series": "Single impacts of Xe at 50 eV on bare Si(100), with buckled dimers (p(2×2)), along the normal", "what_changes": "the aim", "about": "These values are gathered from the members' own records, and the series may have further members that aren't given here. A pair of members is compared in the methods that have both. The methods disagree on it if two put it in opposite orders, each by more than any stated margin, and it's otherwise too close to tell if one is within that margin. Signs are counted likewise. A percentage is null where the mean size is within the margin. Agreement between methods doesn't show that they're right.", "quantities": [{"quantity": "the projectile's greatest depth beneath the host's highest atom, in Å", "methods_and_checks": ["Each value is from one trajectory of a neutral atom into a slab at rest, by Born–Oppenheimer dynamics in VASP in the functional that is named. It hasn't been checked against measurements."], "members": [{"member": "a point 0.1 Å from the highest Si atom", "note": "Its own record lists a doubt.", "r²SCAN": 5.56}, {"member": "point 1 of an evenly scattered sequence", "note": "Its own record lists a doubt.", "r²SCAN": 5.56}]}, {"quantity": "the greatest kinetic energy of any of the slab's atoms, in eV", "methods_and_checks": ["Each value is from one trajectory of a neutral atom into a slab at rest, by Born–Oppenheimer dynamics in VASP in the functional that is named. It hasn't been checked against measurements."], "members": [{"member": "a point 0.1 Å from the highest Si atom", "note": "Its own record lists a doubt.", "r²SCAN": 22.61}, {"member": "point 1 of an evenly scattered sequence", "note": "Its own record lists a doubt.", "r²SCAN": 9.09}]}, {"quantity": "the potential energy at the step with the greatest force on the projectile, in eV", "methods_and_checks": ["Single points in VASP on structures from one r²SCAN trajectory for each member, counted from the slab at rest and the projectile far away. All the methods share those structures, and what an impact leaves is partly chance, so their agreement doesn't make a jump between members a trend. No such energy has been checked against a measurement."], "members": [{"member": "a point 0.1 Å from the highest Si atom", "note": "Its own record lists a doubt.", "r²SCAN": 8.47, "r²SCAN+rVV10": 8.27, "PBEsol": 7.83, "RPBE": 8.89, "HSE06": 8.55}, {"member": "point 1 of an evenly scattered sequence", "note": "Its own record lists a doubt.", "r²SCAN": 10.98, "r²SCAN+rVV10": 10.7, "PBEsol": 9.8, "RPBE": 11.39}], "agreement": {"margin": 0.2, "all methods": {"on_each_member's_sign": {"agree": 2, "disagree": 0}, "on_each_pair's_order": {"agree": 1, "disagree": 0}}, "r²SCAN+rVV10 against r²SCAN": {"on_each_member's_sign": {"agree": 2, "disagree": 0}, "on_each_pair's_order": {"agree": 1, "disagree": 0}, "mean_difference": -0.24, "mean_absolute_difference_as_percent_of_the_mean_size": 2.5, "mean_absolute_difference_in_changes_between_members_as_percent_of_their_mean_size": 3.2}, "PBEsol against r²SCAN": {"on_each_member's_sign": {"agree": 2, "disagree": 0}, "on_each_pair's_order": {"agree": 1, "disagree": 0}, "mean_difference": -0.91, "mean_absolute_difference_as_percent_of_the_mean_size": 9.4, "mean_absolute_difference_in_changes_between_members_as_percent_of_their_mean_size": 21.5}, "RPBE against r²SCAN": {"on_each_member's_sign": {"agree": 2, "disagree": 0}, "on_each_pair's_order": {"agree": 1, "disagree": 0}, "mean_difference": 0.415, "mean_absolute_difference_as_percent_of_the_mean_size": 4.3, "mean_absolute_difference_in_changes_between_members_as_percent_of_their_mean_size": 0.4}}}, {"quantity": "the lasting energy of the relaxed slab and of all that left it, in eV", "methods_and_checks": ["Single points in VASP on structures from one r²SCAN trajectory for each member, counted from the slab at rest and the projectile far away. All the methods share those structures, and what an impact leaves is partly chance, so their agreement doesn't make a jump between members a trend. No such energy has been checked against a measurement. The periodic cells are small, which can change what leaves and the damage. Such cells were tested against much larger ones with Ar, on a learned potential. Where either cell lost an atom off its top, both lost as many in about 70%. The counts of broken bonds differed by 28% of their mean. Bonds are judged by distance."], "members": [{"member": "a point 0.1 Å from the highest Si atom", "note": "One k-point couples the damage to its periodic images, so each method's value includes +1.74 eV, by which a shifted 2×2 mesh changes r²SCAN's on the same structures. Its own record lists a doubt.", "r²SCAN": 15.74, "r²SCAN+rVV10": 15.25, "PBEsol": 12.21, "RPBE": 14.73}, {"member": "point 1 of an evenly scattered sequence", "note": "One k-point couples the damage to its periodic images, so each method's value includes +1.64 eV, by which a shifted 2×2 mesh changes r²SCAN's on the same structures. Its own record lists a doubt.", "r²SCAN": 10.0, "r²SCAN+rVV10": 9.78, "PBEsol": 7.75, "RPBE": 9.12}], "agreement": {"margin": 0.3, "all methods": {"on_each_member's_sign": {"agree": 2, "disagree": 0}, "on_each_pair's_order": {"agree": 1, "disagree": 0}}, "r²SCAN+rVV10 against r²SCAN": {"on_each_member's_sign": {"agree": 2, "disagree": 0}, "on_each_pair's_order": {"agree": 1, "disagree": 0}, "mean_difference": -0.355, "mean_absolute_difference_as_percent_of_the_mean_size": 2.8, "mean_absolute_difference_in_changes_between_members_as_percent_of_their_mean_size": 4.7}, "PBEsol against r²SCAN": {"on_each_member's_sign": {"agree": 2, "disagree": 0}, "on_each_pair's_order": {"agree": 1, "disagree": 0}, "mean_difference": -2.89, "mean_absolute_difference_as_percent_of_the_mean_size": 22.5, "mean_absolute_difference_in_changes_between_members_as_percent_of_their_mean_size": 22.3}, "RPBE against r²SCAN": {"on_each_member's_sign": {"agree": 2, "disagree": 0}, "on_each_pair's_order": {"agree": 1, "disagree": 0}, "mean_difference": -0.945, "mean_absolute_difference_as_percent_of_the_mean_size": 7.3, "mean_absolute_difference_in_changes_between_members_as_percent_of_their_mean_size": 2.3}}}]}